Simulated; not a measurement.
{"material": "Fm-3m CoO(100) on I4/mmm Ba₂SnO₄(001)", "family": "junctions of semiconductors and insulators", "design": {"substrate": "Ba2SnO4", "film": "CoO", "fit": 1}, "method": "Our DFT code. r²SCAN+rVV10 with PAW at 480 eV and a dipole correction, on two stoichiometric slabs that meet at one interface, in vacuum. A metal's slab is about 12 Å thick, and another's about 18 to 22 Å, or less in the densest crystals. The learned potential PET-MAD, with D3, thins the strained film, relaxes each slab's far face, and searches the placings of a few stored endings. It moves a magnetic metal, and some other magnets, only as a whole, and those thin as a usual metal does. For up to three pairs of endings, DFT then relaxes up to 6 Å on each side of the interface, with the rest of the film rigid, and the same atoms of each slab alone. The values are those of the pair with the highest work of separation less the cost of its two cuts, which is the potential's less what the bare slabs gain in DFT. Band edges are the unstrained bulk crystals' in HSE06, plus spin–orbit shifts from r²SCAN in VASP where an element is as heavy as Cu (in a magnet, only with Se, Br, Te or I). They are lined up by the atoms' potentials in each slab's middle, and followed to the interface along any field there. Where a metal's carriers enter r²SCAN's own bands, they are read just behind the relaxed atoms. The crystals were relaxed once beforehand in VASP's r²SCAN+rVV10, and PET-MAD ranked their faces.", "check_against_measurements": {"summary": "The valence offsets were compared with published measurements on 103 pairs, whatever face was measured, and the conduction offsets on 40, many of them derived from measured gaps. They were 0.91 and 0.93 eV off (root mean square). Half of the valence offsets were within 0.38 eV, but 19 missed by over 1 eV, and the worst by 3.9 eV. Sorted afterwards, those with a face that is said to be made neutral by a partly filled plane, or with a warning of a field, did no better than predicting no change, and those with a gap of over 6 eV were about 1.2 eV off. The work and the dipole are unchecked. About a fifth of the library was added after this comparison: most of its magnets, ordered alloys and semimetals, every crystal of over 24 atoms, and those with Pr, Nd or a noble gas.", "properties": {"valence offset": {"bar": "missed, with a mean error in a change of 0.92 eV, against a bar of 0.35 and 1.76 for predicting no change", "least_change_taken_as_resolved": "0.95 eV"}, "conduction offset": {"bar": "missed, with a mean error in a change of 0.70 eV, against a bar of 0.35 and 1.42 for predicting no change", "least_change_taken_as_resolved": "0.95 eV"}}}, "known_limit": "Our DFT code often warns that a k-mesh, which is shifted off Γ, lacks the crystal's symmetry. For 107 bulk crystals with that warning, the HSE06 gaps were within 0.1 eV of VASP's. Its effect on the slabs is untested.", "no_result": "The electrons did not reach self-consistency.", "run_times": ["structure search with the learned potential PET-MAD and D3 (130 atoms): 376 s on 16 vCPUs (AMD EPYC).", "r²SCAN+rVV10 potentials and edges of a bulk crystal in our DFT code, 2 runs (4 to 7 atoms): 5 to 25 s each on 16 vCPUs (AMD EPYC).", "HSE06 band edges of a bulk crystal in our DFT code, 2 runs (4 to 7 atoms): 8 to 16 s each on 16 vCPUs (Intel Xeon).", "r²SCAN+rVV10 relaxation of a slab in our DFT code, with no result: 33,486 s on 16 vCPUs (Intel Xeon).", "r²SCAN+rVV10 relaxation of a slab in our DFT code, 2 runs (42 to 88 atoms): 36 to 409 s each on 16 vCPUs (AMD EPYC, Intel Xeon).", "r²SCAN+rVV10 single point of a slab in our DFT code, 2 runs (42 to 88 atoms): 14 to 170 s each on 16 vCPUs (AMD EPYC, Intel Xeon)."]}